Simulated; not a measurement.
{"film": "amorphous In₂O₃", "defect": "an added O₂ molecule", "series": "O₂ molecules in amorphous In₂O₃, from site to site", "method": "Plane-wave PAW DFT in our DFT code, at the one k-point (¼, ¼, ¼) and at the film's own fixed lattice. r²SCAN found the structures, with the middle of a smooth cutoff at 330 eV in the searches and then at 540 eV. HSE06, DD-PBE0 and HISS are single points at those structures, at 510 eV. DD-PBE0 has 1/ε∞ = 0.243 of exact exchange, by the film's calculated ε∞, and HISS is a double range-separated hybrid. An even number of electrons was relaxed without spin, and then tested for a lower magnetic state in r²SCAN, but not in the hybrids. \"HSE06, relaxed\" is no single point, but has each structure converged again in HSE06. At each charge DFT relaxed starting structures about the site. Where a first round of those gave a form of the wanted sort, with an even number of electrons, a learned potential proposed more. The lowest form of that sort was taken, which needn't be the lowest in the cell. Where hops were searched, it then settled, step by step, into any lower minimum that it reaches with its charge kept, either over less than 0.2 eV or, if that minimum is no hop away, by a way no higher than its lowest hop. The film wasn't annealed about it. The two added O stay bonded: as a molecule at 0, a superoxide at −1 and a peroxide at −2. Unlike other even forms, the molecule was relaxed with spin, as a triplet, and has to keep at least 1.4 of its spin of 2 on its own atoms. Two separate added O may lie lower, and so may the charge −4, as two oxide ions. The first starts lay within about 3.5 Å of the chosen O, and were followed wherever they relaxed to. No dispersion correction was added, which would lower a molecule's energy in the film. Its turning and rattling are treated as harmonic vibrations, which is crude in a wide void. A hop moves the defect by over 1.5 Å, or changes which anions are bonded to each other. It keeps its charge all the way, and in r²SCAN has a barrier back of at least 0.15 eV. Ways on which the charge leaves for a band weren't aimed at, and don't count. A hop may only cross the void that it's in, and leaving that can take several times as much, so the lowest doesn't show how mobile it is. It starts beside its cell's widest void, so the barriers to leaving that are probably higher than those between narrower places. Only the triplet's moves to other voids were aimed at, and at most sites only to those in which the molecule has at least 1.6 of its spin. That shuts out narrow voids, and any where it shares its spin with the film's O. A way counts if it keeps 1.4 at every minimum, though it may have less at a saddle. Splitting, or bonding to the film's O as a singlet, may be easier. A hop's barrier is r²SCAN's highest saddle over the start, with no zero-point energy or correction for images. Where it has several, those within 0.1 eV of that one were tested too, and some lower ones, as where its prefactor is large. Its rate adds the waiting time over any of them that lengthens the wait by a quarter or more in some method. An untested one may still be the slowest. A rate is along that one way, and counts no time in any minimum but the start. A hop's end may fall further. A single hop may be undone, so these aren't the activation energies of diffusion. Climbing-image nudged elastic bands (NEBs) ran towards the likeliest neighbouring minima. A saddle was sought at each hump, and any that converged was relaxed down both sides, until saddles, or NEBs with no hump, joined the two ends, or a few rounds had run. The lowest hops found are given, with each sort of end in turn. Rates are from harmonic transition-state theory with quantum modes and no thermal expansion, times Skodje and Truhlar's tunnelling factor for a parabolic barrier. A prefactor is one saddle's rate divided by exp(−barrier/kT), so it includes the zero-point energy, which the barrier leaves out. Every method's rate has r²SCAN's prefactor, in which any other mode within 15 cm⁻¹ of zero counts as 15. The modes are the whole cell's, at the lower cutoff. Structures and charges are r²SCAN's. A way that was still unjoined after a few rounds of NEBs was dropped, unless those put it under every joined hop, in which case more were run. In, Ga and Zn count as bonded to O, F or N within 2.65, 2.35 and 2.5 Å, and to Cl within 0.35 more. Two anions are bonded within 2.1 Å, or 2.3 with Cl. A metal's count of O leaves out an added O₂. Its bond to O is broken or made if it passes that length by 0.15 Å on both sides.", "film's_making": "The film is modelled by 7 cubic, periodic and stoichiometric cells of 180 atoms, with no surface and no hydrogen of their own. A learned potential cooled each from a melt, at 30 K/ps from 1,900 to 700 K, at no pressure. Most compositions were cooled more slowly, but those like this one then tend to crystallise. 5 more of this film's cells were dropped for beginning to crystallise. r²SCAN relaxed the cells to zero pressure, though a cube keeps a shear stress of about 1 GPa, and aged them: it put a vacancy (neutral, and +2) or a proton at each O, or a hydride beside each metal atom, relaxed, undid that and relaxed again, and kept any form that was over 0.04 eV lower with no O–O or metal–metal bond. A wider search can still find lower ones. A sputtered or ALD film isn't made so, and its structure may differ.", "known_errors": "At 14 sites of seven such defects in two compositions, r²SCAN's search was repeated with about twice the starts and paths. Two, of F and Cl in an O's place, found lower starts and hadn't ended. Of the others' 14 lowest barriers, eight stayed within 0.05 eV, and six fell, by 3 to 23%, so a lower hop is often missed. Converged again in cells four times as large, in r²SCAN at the lower cutoff, 13 barriers moved by 0.06 eV (root mean square; 4% of their mean), and one of them by about 20%. Another, which moves 26 atoms, didn't converge there. At the same structures, 94 r²SCAN barriers, none of them O₂'s, differed in VASP by 0.05 eV (root mean square; 4% of their mean), and the oxide ion's by 9%. Against the RPA at the same structures, 131 barriers of F, Cl, N₂ and the oxide ion differed by 8% in r²SCAN, 4% in HSE06, 5% in DD-PBE0 and 14% in HISS (root mean squares, over their mean of 1.3 eV). These defects' prefactors weren't tested, and nor was the harmonic approximation.", "lab_check": "We know of no measured barrier or rate that is surely this defect's, so these values are unchecked.", "cell": {"atoms": "In72 O108", "side_Å": 13.59, "film's_density_g/cm³": 6.77}, "site": "cell 7, site 117, an O that was chosen beside its cell's widest void", "charges": [{"charge": "0", "start": {"it_is": "a triplet O₂ molecule", "bonds": ["O–O at 1.217 Å"], "its_anions": [{"atom": "O", "its_metals_(and_how_many_O_each_has)": "none", "Bader_charge_e": -0.03, "spin": 0.95}, {"atom": "O", "its_metals_(and_how_many_O_each_has)": "none", "Bader_charge_e": -0.13, "spin": 0.83}]}, "other_charges'_lowest_forms,_with_electrons_at_the_conduction_edge": {"−1": {"away_Å": 0.4, "over_this_start,_with_that_move_but_no_barrier_eV": {"r²SCAN": -0.12, "HSE06": -0.34, "DD-PBE0": -0.62, "HISS": -0.89, "HSE06, relaxed": -0.36}}, "−2": {"away_Å": 1.5, "over_this_start,_with_that_move_but_no_barrier_eV": {"r²SCAN": 0.25, "HSE06": -0.06, "DD-PBE0": -0.63, "HISS": -1.07}}}, "search": "12 relaxations at neighbouring places, 7 NEBs and 8 saddles, some of which may be the same", "hops": [{"hop": "O₂ moves to another place", "its_move_Å": 5.59, "saddles_on_the_way": 1, "film's_change": {"furthest_move": "O by 5.91 Å", "move_over_0.5_Å": "2 O"}, "saddle": {"its_unstable_mode_moves_most": "O", "bonds": ["O–O at 1.221 Å"], "its_anions": [{"atom": "O", "its_metals_(and_how_many_O_each_has)": "none", "Bader_charge_e": -0.08, "spin": 0.88}, {"atom": "O", "its_metals_(and_how_many_O_each_has)": "In at 2.48 Å (4 O)", "Bader_charge_e": -0.14, "spin": 0.83}], "moving_O's_metals": "In at 2.48 Å (4 O)", "atoms_within_3.5_Å_of_the_moving_O_xyz": "O 0.00 0.00 0.00; O 0.65 -0.01 -1.03; O 1.52 1.50 1.26; In -1.28 -2.13 0.00; O 0.19 -1.92 1.64; O -0.98 2.20 -0.86; O -1.58 -1.12 -1.75; In 1.04 -0.07 2.64; In -1.95 0.88 -2.09; In 0.88 2.87 -0.28; In 3.21 0.48 0.06; O 2.78 -1.45 -1.06; O 2.44 1.88 -1.31", "imaginary_wavenumber_cm⁻¹": 82}, "end": {"it_is": "a triplet O₂ molecule", "bonds": ["O–O at 1.231 Å"], "its_anions": [{"atom": "O", "its_metals_(and_how_many_O_each_has)": "none", "Bader_charge_e": -0.1, "spin": 0.89}, {"atom": "O", "its_metals_(and_how_many_O_each_has)": "none", "Bader_charge_e": -0.15, "spin": 0.8}]}, "end_over_the_start_eV": {"r²SCAN": 0.47, "HSE06": 0.58, "DD-PBE0": 0.58, "HISS": 0.61, "HSE06, relaxed": 0.57}, "barrier_eV": {"r²SCAN": 1.1, "HSE06": 1.14, "DD-PBE0": 1.14, "HISS": 1.15, "HSE06, relaxed": 1.14}, "barrier's_range_across_methods": {"eV": 0.05, "percent_of_their_mean": 5}, "zero-point_change_eV": 0.02, "rates": {"100 °C": {"prefactor_THz": 0.28, "log10_of_the_rate_per_second": {"r²SCAN": -3.4, "HSE06": -4.0, "DD-PBE0": -4.0, "HISS": -4.1, "HSE06, relaxed": -4.0}, "range_in_decades": 0.7}, "250 °C": {"prefactor_THz": 0.3, "log10_of_the_rate_per_second": {"r²SCAN": 0.9, "HSE06": 0.4, "DD-PBE0": 0.5, "HISS": 0.4, "HSE06, relaxed": 0.5}, "range_in_decades": 0.5}, "400 °C": {"prefactor_THz": 0.3, "log10_of_the_rate_per_second": {"r²SCAN": 3.3, "HSE06": 2.9, "DD-PBE0": 2.9, "HISS": 2.9, "HSE06, relaxed": 2.9}, "range_in_decades": 0.4}}}], "notes": ["In r²SCAN, HSE06, DD-PBE0, HISS and relaxed HSE06, another charge's lowest form lies under the top of every hop that was found, so it may sooner change its charge in a film that has free electrons. Doing so in place may take more."]}], "note_on_the_runs": "A run of rough relaxations has up to four, with the time of all and the steps of the longest.", "run_times": ["rough r²SCAN relaxations of a search, in our DFT code, 3 runs (182 atoms): 1,289 to 3,098 s each on 8 vCPUs (AMD EPYC, Intel Xeon).", "rough r²SCAN bands, with their saddles and descents, in our DFT code, 7 runs (182 atoms): 233 to 21,328 s each on 8 vCPUs (AMD EPYC, Intel Xeon).", "r²SCAN saddle search and single point, in our DFT code (182 atoms): 965 s on 16 vCPUs (AMD EPYC).", "single points in HSE06, DD-PBE0, HISS, with the search for lower states, in our DFT code, 2 runs (182 atoms): 260 to 308 s each on one H100.", "HSE06 saddle search and single point, in our DFT code (182 atoms): 122 s on one H100.", "r²SCAN relaxation and single point, in our DFT code (182 atoms): 595 s on 16 vCPUs (AMD EPYC).", "HSE06 relaxation and single point, in our DFT code (182 atoms): 111 s on one H100.", "the whole cell's rough r²SCAN force constants, by finite differences, in our DFT code, 2 runs (182 atoms): 480 to 495 s each on one H100."]}